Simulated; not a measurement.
{"material": "P3₂21 CaIr₂P₂(10-10) on F-43m CdTe(110)", "family": "junctions of semiconductors and insulators", "design": {"substrate": "CdTe", "film": "CaIr2P2", "fit": 1}, "method": "One abrupt interface between two stoichiometric slabs in vacuum, at 0 K, with the film strained to the substrate. Indices are on the axes of each space group's standard setting. Each crystal was relaxed beforehand in r²SCAN+rVV10 in VASP. The learned potential PET-MAD ranked its faces and endings, and with D3 chose the arrangement, and but for magnetic metals and some other magnets set the film's thinning and inner displacements and each slab's far face, which DFT holds as they are. r²SCAN+rVV10 in our DFT code (PAW, 480 eV, dipole correction) relaxed up to 6 Å on each side of the interface, and the same atoms of each slab alone, for up to three pairs of endings. The values are those of the pair with the highest work of separation less the cost of its two cuts, which is the potential's less what the bare slabs gain in DFT. Band edges are those of the unstrained bulk crystals in HSE06, plus any spin–orbit shift from r²SCAN in VASP, lined up by the atoms' potentials in each slab's middle, and followed to the interface along any field there.", "check_against_measurements": {"summary": "The valence offsets were compared with published measurements on 103 pairs, whatever face was measured, and the conduction offsets on 40, many of them derived from measured gaps. They were 0.91 and 0.93 eV off (root mean square). Half of the valence offsets were within 0.38 eV, but 19 missed by over 1 eV, and the worst by 3.9 eV. Sorted afterwards, those with a face that is said to be made neutral by a partly filled plane, or with a warning of a field, did no better than predicting no change, and those with a gap of over 6 eV were about 1.2 eV off. The work and the dipole are unchecked. About a fifth of the library was added after this comparison: most of its magnets, ordered alloys and semimetals, every crystal of over 24 atoms, and those with Pr, Nd or a noble gas.", "properties": {"valence offset": {"bar": "missed, with a mean error in a change of 0.92 eV, against a bar of 0.35 and 1.76 for predicting no change", "least_change_taken_as_resolved": "0.95 eV"}, "conduction offset": {"bar": "missed, with a mean error in a change of 0.70 eV, against a bar of 0.35 and 1.42 for predicting no change", "least_change_taken_as_resolved": "0.95 eV"}}}, "known_limit": "Our DFT code often warns that a k-mesh, which is shifted off Γ, lacks the crystal's symmetry. For 107 bulk crystals with that warning, the HSE06 gaps were within 0.1 eV of VASP's. Its effect on the slabs is untested.", "warnings": ["Nothing tests how far the two crystals would react in time, or whether this interface could be grown. Other faces, endings or oxygen contents can give very different values."], "caution": "Some of these results are doubtful; see the notes after them.", "substrate": {"formula": "CdTe", "space_group": "F-43m", "lattice_lengths_A": [6.527, 6.527, 6.527], "face": "(110)", "cells_in_the_ending": 1, "outer_planes_before_relaxing": "CdTe, CdTe at 2.3 Å", "on_the_relaxed_bare_face": "each element's outermost atom lies at a depth of 0.0 Å for Te and 0.8 Å for Cd", "hse06_gap_eV": 1.29, "r2scan_rvv10_gap_without_spin_orbit_coupling_eV": 1.17, "spin_orbit_coupling_included": true, "bare_ionisation_energy_eV": 5.45, "bare_electron_affinity_eV": 4.16}, "film": {"formula": "CaIr2P2", "space_group": "P3_221", "lattice_lengths_A": [6.59, 6.59, 7.04], "face": "(10-10)", "cells_in_the_ending": 1, "outer_planes_before_relaxing": "Ir, Ca at 0.7 Å, P at 1.0 Å, P at 1.7 Å (the cut goes through a plane of Ir₂, and leaves it partly filled, with Ir)", "on_the_relaxed_bare_face": "each element's outermost atom lies at a depth of 0.0 Å for Ir, 0.7 Å for Ca and 0.8 Å for P", "note": "The lattice lengths are the unstrained crystal's, and the bare levels the strained film's.", "hse06_gap_eV": 0.67, "r2scan_rvv10_gap_without_spin_orbit_coupling_eV": 0.55, "spin_orbit_coupling_included": true, "bare_ionisation_energy_eV": 3.61, "bare_electron_affinity_eV": 2.94}, "fit": "2 cells of CaIr₂P₂(10-10) on 3 of CdTe(110), with [1-210] along [001], in 90.4 Å² and 180 atoms; the film is strained by −0.9% and −1.7% in the plane and +1.6% along its normal", "values": {"valence_offset_eV": 1.08, "conduction_offset_eV": 0.46, "work_of_separation_J_per_m2": 1.03, "shortest_distance_across_A": 2.63, "interface_dipole_eV": -0.76, "alignment": "staggered (type II), with the lower conduction edge in CdTe and the higher valence edge in CaIr₂P₂"}, "standard_errors": {"valence_offset_eV": 0.2, "conduction_offset_eV": 0.2, "interface_dipole_eV": 0.2}, "definitions": {"valence_offset_eV": "The film's valence edge less the substrate's.", "conduction_offset_eV": "The film's conduction edge less the substrate's.", "work_of_separation_J_per_m2": "The energy to part the interface into two relaxed slabs, with the film still strained.", "shortest_distance_across_A": "The shortest distance between an atom of the substrate and one of the film.", "interface_dipole_eV": "How far joining raises the film's levels against the substrate's, from where a common vacuum level puts them.", "standard_errors": "Rough allowances for tied endings, a field in a slab, charge in r²SCAN's bands or a semimetal's gap on the k-mesh. They aren't statistical, and leave out the method's own error."}, "search": ["the learned potential PET-MAD, with D3's dispersion, relaxed 32 placings, and has a work of separation of 1.10 J/m² for this one", "CdTe ends, before relaxing and in one cell of its face, in CdTe, CdTe at 2.3 Å", "CaIr₂P₂ ends, before relaxing and in one cell of its face, in Ir, Ca at 0.7 Å, P at 1.0 Å, P at 1.7 Å (the cut goes through a plane of Ir₂, and leaves it partly filled, with Ir)", "CaIr₂P₂ is chiral, and the search may have laid it in either hand"], "other_endings": [], "bonding": "shortest distance across 2.63 Å (Ir–Te, the film's atom first); contacts within 1.17 times their covalent radii and 0.7 Å of both atoms' shortest: Ir–Te 3.3 per nm² at 2.63–2.97 Å, Ir–Cd 3.3 per nm² at 2.63–2.77 Å, P–Cd 1.1 per nm² at 2.78 Å, Ca–Te 2.2 per nm² at 3.10–3.22 Å", "structure": {"cell_A": [[0.0, 6.527, 0.0], [-13.846, 0.0, 0.0], [0.0, 0.0, 60.48]], "symbols": "Cd Te Cd Te Cd Te Cd Te Cd Te Cd Te Cd Te Cd Te Cd Te Cd Te Cd Te Cd Te Cd Te Cd Te Cd Te Cd Te Cd Te Cd Te Cd Te Cd Te Cd Te Cd Te Cd Te Cd Te Cd Te Cd Te Cd Te Cd Te Cd Te Cd Te Ir Ca P P Ir P Ca Ir Ir P Ir P P Ca Ir Ir Ca P P Ir P Ca Ir Ir P Ir P P Ca Ir Ir Ca P P Ir P Ca Ir Ir P Ir P P Ca Ir Ir Ca P P Ir P Ca Ir Ir P Ir P P Ca Ir Ir Ca P P Ir P Ca Ir Ir P Ir P P Ca Ir Ir Ca P P Ir P Ca Ir Ir P Ir P P Ca Ir Ir Ca P P Ir P Ca Ir Ir P Ir P P Ca Ir Ir Ca P P Ir P Ca Ir Ir P Ir P P Ca Ir", "substrate_atoms": 60, "positions_from_the_learned_potential_A": [[-6.93, 3.73, 8.25], [-9.23, 5.04, 7.44], [-9.23, 6.46, 9.86], [-6.93, 1.58, 9.99], [-6.92, 3.26, 12.25], [-9.23, 4.9, 12.25], [-9.23, 6.53, 14.56], [-6.92, 1.63, 14.56], [-6.92, 3.26, 16.86], [-9.23, 4.9, 16.86], [-9.23, 0.0, 19.17], [-6.92, 1.63, 19.17], [-6.92, 3.26, 21.48], [-9.23, 4.9, 21.48], [-9.23, 0.0, 23.79], [-6.92, 1.63, 23.79], [-7.12, 3.21, 26.11], [-9.2, 5.07, 26.24], [-9.04, 0.22, 28.62], [-6.64, 1.62, 28.46], [-2.31, 3.73, 8.25], [-4.62, 5.04, 7.44], [-4.62, 6.46, 9.86], [-2.31, 1.58, 9.99], [-2.31, 3.26, 12.25], [-4.62, 4.9, 12.25], [-4.62, 6.53, 14.56], [-2.31, 1.63, 14.56], [-2.31, 3.26, 16.86], [-4.62, 4.9, 16.86], [-4.62, 0.0, 19.17], [-2.31, 1.63, 19.17], [-2.31, 3.26, 21.48], [-4.62, 4.9, 21.48], [-4.62, 0.0, 23.79], [-2.31, 1.63, 23.79], [-2.19, 3.1, 26.2], [-4.61, 4.56, 25.8], [-4.21, 0.13, 27.41], [-2.36, 1.83, 28.79], [-11.54, 3.73, 8.25], [-0.0, 5.04, 7.44], [-0.0, 6.46, 9.86], [-11.54, 1.58, 9.99], [-11.54, 3.26, 12.25], [0.0, 4.9, 12.25], [-13.85, 6.53, 14.56], [-11.54, 1.63, 14.56], [-11.54, 3.26, 16.86], [-13.85, 4.9, 16.86], [0.0, 0.0, 19.17], [-11.54, 1.63, 19.17], [-11.54, 3.26, 21.48], [0.0, 4.9, 21.48], [0.0, 0.0, 23.79], [-11.54, 1.63, 23.79], [-11.56, 3.54, 25.83], [-0.09, 5.01, 26.23], [-13.82, 0.33, 28.45], [-11.32, 2.2, 28.35], [-9.27, 3.21, 53.04], [-1.25, 0.53, 52.35], [-10.85, 1.99, 52.19], [-0.82, 3.31, 51.57], [-12.73, 2.28, 50.92], [-12.39, 6.48, 51.07], [-10.43, 4.34, 50.37], [-10.44, 0.88, 50.13], [-0.03, 4.97, 50.21], [-8.4, 6.51, 49.52], [-1.19, 2.31, 49.38], [-13.02, 3.33, 48.88], [-10.14, 2.27, 48.26], [-12.7, 0.48, 48.03], [-9.24, 0.32, 47.42], [-11.58, 3.6, 47.22], [-1.17, 3.83, 46.71], [-10.67, 5.53, 46.35], [-0.9, 0.09, 45.73], [-12.71, 5.61, 45.21], [-12.43, 3.3, 45.11], [-10.42, 1.21, 44.41], [-10.42, 4.26, 44.4], [-0.02, 1.76, 44.43], [-8.39, 3.31, 43.74], [-1.18, 5.62, 43.64], [-13.0, 0.1, 43.11], [-10.12, 5.54, 42.46], [-12.71, 3.83, 42.12], [-9.24, 3.58, 41.62], [-11.58, 0.34, 41.42], [-1.17, 0.57, 40.91], [-10.67, 2.27, 40.55], [-0.9, 3.35, 39.93], [-12.71, 2.35, 39.41], [-12.43, 0.04, 39.31], [-10.42, 4.47, 38.61], [-10.42, 0.99, 38.6], [-0.02, 5.03, 38.63], [-8.39, 0.04, 37.94], [-1.18, 2.36, 37.84], [-13.0, 3.37, 37.31], [-10.12, 2.28, 36.66], [-12.71, 0.57, 36.33], [-9.24, 0.32, 35.83], [-11.58, 3.58, 35.63], [-1.18, 3.78, 35.04], [-10.68, 5.52, 34.78], [-0.87, 0.08, 34.16], [-12.71, 5.57, 33.69], [-12.43, 3.25, 33.51], [-10.39, 1.12, 32.72], [-10.38, 4.15, 32.92], [-0.04, 1.73, 32.82], [-8.42, 3.22, 31.97], [-1.17, 5.58, 32.11], [-13.04, 0.03, 31.52], [-10.04, 5.29, 30.91], [-12.7, 3.79, 30.62], [-11.52, 0.11, 29.99], [-2.35, 3.21, 53.04], [-8.18, 0.53, 52.35], [-3.93, 1.99, 52.19], [-7.75, 3.31, 51.57], [-5.81, 2.28, 50.92], [-5.47, 6.48, 51.07], [-3.51, 4.34, 50.37], [-3.51, 0.88, 50.13], [-6.95, 4.97, 50.21], [-1.47, 6.51, 49.52], [-8.12, 2.31, 49.38], [-6.1, 3.33, 48.88], [-3.22, 2.27, 48.26], [-5.78, 0.48, 48.03], [-2.32, 0.32, 47.42], [-4.66, 3.6, 47.22], [-8.1, 3.83, 46.71], [-3.75, 5.53, 46.35], [-7.82, 0.09, 45.73], [-5.79, 5.61, 45.21], [-5.51, 3.3, 45.11], [-3.5, 1.21, 44.41], [-3.49, 4.26, 44.4], [-6.94, 1.76, 44.43], [-1.47, 3.31, 43.74], [-8.1, 5.62, 43.64], [-6.08, 0.1, 43.11], [-3.19, 5.54, 42.46], [-5.78, 3.83, 42.12], [-2.32, 3.58, 41.62], [-4.66, 0.34, 41.42], [-8.1, 0.57, 40.91], [-3.75, 2.27, 40.55], [-7.82, 3.35, 39.93], [-5.79, 2.35, 39.41], [-5.51, 0.04, 39.31], [-3.5, 4.47, 38.61], [-3.49, 0.99, 38.6], [-6.94, 5.03, 38.63], [-1.47, 0.04, 37.94], [-8.1, 2.36, 37.84], [-6.08, 3.37, 37.31], [-3.19, 2.28, 36.66], [-5.78, 0.57, 36.33], [-2.32, 0.32, 35.83], [-4.65, 3.58, 35.63], [-8.11, 3.75, 35.0], [-3.76, 5.52, 34.8], [-7.81, 0.06, 34.15], [-5.79, 5.56, 33.69], [-5.51, 3.25, 33.51], [-3.44, 1.14, 32.79], [-3.49, 4.19, 32.91], [-6.96, 1.71, 32.84], [-1.52, 3.28, 32.05], [-8.08, 5.54, 32.07], [-6.08, 0.01, 31.56], [-3.12, 5.37, 30.89], [-5.69, 3.76, 30.59], [-4.53, 0.37, 30.08]], "relaxed_positions_A": [[-6.93, 3.73, 8.25], [-9.23, 5.04, 7.44], [-9.23, 6.46, 9.86], [-6.93, 1.58, 9.99], [-6.92, 3.26, 12.25], [-9.23, 4.9, 12.25], [-9.23, 6.53, 14.56], [-6.92, 1.63, 14.56], [-6.92, 3.26, 16.86], [-9.23, 4.9, 16.86], [-9.23, 0.0, 19.17], [-6.92, 1.63, 19.17], [-6.92, 3.26, 21.48], [-9.23, 4.9, 21.48], [-9.23, 0.0, 23.79], [-6.92, 1.63, 23.79], [-7.12, 3.2, 26.14], [-9.23, 5.05, 26.19], [-9.11, 0.18, 28.61], [-6.67, 1.61, 28.45], [-2.31, 3.73, 8.25], [-4.62, 5.04, 7.44], [-4.62, 6.46, 9.86], [-2.31, 1.58, 9.99], [-2.31, 3.26, 12.25], [-4.62, 4.9, 12.25], [-4.62, 6.53, 14.56], [-2.31, 1.63, 14.56], [-2.31, 3.26, 16.86], [-4.62, 4.9, 16.86], [-4.62, 0.0, 19.17], [-2.31, 1.63, 19.17], [-2.31, 3.26, 21.48], [-4.62, 4.9, 21.48], [-4.62, 0.0, 23.79], [-2.31, 1.63, 23.79], [-2.18, 3.08, 26.25], [-4.61, 4.54, 25.75], [-4.32, 0.0, 27.51], [-2.43, 1.85, 28.82], [-11.54, 3.73, 8.25], [-0.0, 5.04, 7.44], [-0.0, 6.46, 9.86], [-11.54, 1.58, 9.99], [-11.54, 3.26, 12.25], [0.0, 4.9, 12.25], [-13.85, 6.53, 14.56], [-11.54, 1.63, 14.56], [-11.54, 3.26, 16.86], [-13.85, 4.9, 16.86], [0.0, 0.0, 19.17], [-11.54, 1.63, 19.17], [-11.54, 3.26, 21.48], [0.0, 4.9, 21.48], [0.0, 0.0, 23.79], [-11.54, 1.63, 23.79], [-11.61, 3.53, 25.86], [-0.12, 5.05, 26.24], [-13.89, 0.29, 28.62], [-11.37, 2.19, 28.34], [-9.23, 3.13, 53.09], [-1.22, 0.44, 52.4], [-10.82, 1.91, 52.24], [-0.79, 3.23, 51.61], [-12.7, 2.2, 50.97], [-12.36, 6.4, 51.11], [-10.4, 4.26, 50.42], [-10.4, 0.79, 50.17], [0.0, 4.88, 50.26], [-8.36, 6.42, 49.57], [-1.16, 2.22, 49.43], [-12.99, 3.25, 48.92], [-10.11, 2.18, 48.31], [-12.67, 0.4, 48.07], [-9.21, 0.24, 47.47], [-11.54, 3.52, 47.26], [-1.14, 3.75, 46.76], [-10.63, 5.45, 46.4], [-0.87, 0.01, 45.78], [-12.68, 5.53, 45.25], [-12.4, 3.22, 45.15], [-10.39, 1.12, 44.46], [-10.38, 4.17, 44.45], [0.01, 1.68, 44.47], [-8.36, 3.22, 43.78], [-1.15, 5.54, 43.68], [-12.97, 0.02, 43.16], [-10.08, 5.46, 42.51], [-12.67, 3.75, 42.17], [-9.21, 3.5, 41.67], [-11.54, 0.25, 41.46], [-1.14, 0.48, 40.96], [-10.63, 2.19, 40.6], [-0.87, 3.27, 39.98], [-12.68, 2.27, 39.45], [-12.4, -0.05, 39.35], [-10.39, 4.38, 38.66], [-10.38, 0.91, 38.65], [0.01, 4.94, 38.67], [-8.36, -0.04, 37.99], [-1.15, 2.27, 37.88], [-12.97, 3.28, 37.36], [-10.08, 2.19, 36.71], [-12.67, 0.48, 36.37], [-9.21, 0.24, 35.87], [-11.55, 3.5, 35.67], [-1.16, 3.77, 35.12], [-10.67, 5.44, 34.81], [-0.87, 0.08, 34.16], [-12.7, 5.57, 33.66], [-12.42, 3.26, 33.55], [-10.36, 1.08, 32.81], [-10.38, 4.16, 32.86], [-0.06, 1.75, 32.84], [-8.39, 3.26, 32.11], [-1.16, 5.57, 32.08], [-13.03, 0.08, 31.56], [-9.99, 5.33, 30.86], [-12.63, 3.82, 30.65], [-11.51, 0.16, 30.0], [-2.31, 3.13, 53.09], [-8.14, 0.44, 52.4], [-3.9, 1.91, 52.24], [-7.71, 3.23, 51.61], [-5.77, 2.2, 50.97], [-5.43, 6.4, 51.11], [-3.48, 4.26, 50.42], [-3.48, 0.79, 50.17], [-6.92, 4.88, 50.26], [-1.44, 6.42, 49.57], [-8.08, 2.22, 49.43], [-6.07, 3.25, 48.92], [-3.18, 2.18, 48.31], [-5.74, 0.4, 48.07], [-2.29, 0.24, 47.47], [-4.62, 3.52, 47.26], [-8.06, 3.75, 46.76], [-3.71, 5.45, 46.4], [-7.79, 0.01, 45.78], [-5.76, 5.53, 45.25], [-5.48, 3.22, 45.15], [-3.47, 1.12, 44.46], [-3.46, 4.17, 44.45], [-6.91, 1.68, 44.47], [-1.43, 3.22, 43.78], [-8.07, 5.54, 43.68], [-6.05, 0.02, 43.16], [-3.16, 5.46, 42.51], [-5.75, 3.75, 42.17], [-2.29, 3.5, 41.67], [-4.62, 0.25, 41.46], [-8.06, 0.48, 40.96], [-3.71, 2.19, 40.6], [-7.79, 3.27, 39.98], [-5.76, 2.27, 39.45], [-5.48, -0.05, 39.35], [-3.47, 4.38, 38.66], [-3.46, 0.91, 38.65], [-6.91, 4.94, 38.67], [-1.43, -0.04, 37.99], [-8.07, 2.27, 37.88], [-6.05, 3.28, 37.36], [-3.16, 2.19, 36.71], [-5.75, 0.48, 36.37], [-2.29, 0.24, 35.87], [-4.62, 3.5, 35.67], [-8.09, 3.75, 35.12], [-3.74, 5.44, 34.83], [-7.79, 0.06, 34.18], [-5.77, 5.56, 33.68], [-5.49, 3.25, 33.57], [-3.43, 1.13, 32.88], [-3.48, 4.19, 32.86], [-6.97, 1.72, 32.87], [-1.5, 3.3, 32.12], [-8.06, 5.54, 32.08], [-6.08, 0.05, 31.59], [-3.11, 5.4, 30.86], [-5.65, 3.73, 30.64], [-4.51, 0.43, 30.1]], "largest_force_eV_per_A": 0.031}, "notes_on_the_results": {"warnings": ["Alone, the slab of CaIr₂P₂ has states deep in its gap, as a face that isn't fully reconstructed does. Its bare levels, the dipole and the work may therefore be far from a real surface's, and so may the line-up where the crystals hardly bond.", "In r²SCAN's narrower gaps the two crystals' bands overlap, so charge that passes between them may make the offsets too small."]}, "run_times": ["structure search with the learned potential PET-MAD and D3 (180 atoms): 372 s on 16 vCPUs (AMD EPYC).", "r²SCAN+rVV10 potentials and edges of a bulk crystal in our DFT code, 2 runs (2 to 15 atoms): 4 to 7 s each on 16 vCPUs (AMD EPYC).", "HSE06 band edges of a bulk crystal in our DFT code (2 atoms): 9 s on 16 vCPUs (AMD EPYC).", "HSE06 band edges of a bulk crystal in our DFT code (15 atoms): 17 s on 60 vCPUs (AMD EPYC).", "r²SCAN+rVV10 relaxation of a slab in our DFT code, 3 runs (60 to 180 atoms): 41 to 2,831 s each on 16 vCPUs (AMD EPYC, Intel Xeon).", "r²SCAN+rVV10 single point of a slab in our DFT code, 3 runs (60 to 180 atoms): 118 to 779 s each on 16 vCPUs (Intel Xeon)."]}